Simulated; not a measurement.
{"material": "P-3m1 NiTe₂(0001) on I4/mmm Sr₂TiO₄(001)", "family": "metals on semiconductors and insulators", "design": {"substrate": "Sr2TiO4", "film": "NiTe2", "fit": 1}, "method": "One abrupt interface between two stoichiometric slabs in vacuum, at 0 K, with the film strained to the substrate. Indices are on the axes of each space group's standard setting. Each crystal was relaxed beforehand in r²SCAN+rVV10 in VASP. The learned potential PET-MAD ranked its faces and endings, and with D3 chose the arrangement, and but for magnetic metals and some other magnets set the film's thinning and inner displacements and each slab's far face, which DFT holds as they are. r²SCAN+rVV10 in our DFT code (PAW, 480 eV, dipole correction) relaxed up to 6 Å on each side of the interface, and the same atoms of each slab alone, for up to three pairs of endings. The values are those of the pair with the highest work of separation less the cost of its two cuts, which is the potential's less what the bare slabs gain in DFT. Band edges are those of the unstrained bulk crystals in HSE06, plus any spin–orbit shift from r²SCAN in VASP, lined up by the atoms' potentials in each slab's middle, and followed to the interface along any field there.", "check_against_measurements": {"summary": "The barriers were compared with published measurements on 249 pairs, whatever face was measured and with a pair's two barriers related by its measured gap, and were 0.45 eV off for electrons and 0.53 for holes (root mean square), with the largest misses on wide gaps. Their differences between two substrates under one metal beat predicting none, though for electrons only narrowly without the gaps of over 5 eV, but those between two metals on one substrate didn't: they were 0.44 eV off against 0.38, though 70% of those measured at 0.2 eV or more had the right sign. The works were compared with those of 62 pairs, mostly from liquid drops on ceramics or glass and then raised by 28% (the median by which the solid metals' calculated surface energies exceed their liquids' measured surface tensions), and were 0.76 J/m² too high on average, most of all on nitrides, SiC and diamond, and their differences were worse than predicting none (1.04 against 0.54 J/m²). The dipole is unchecked. Where two metals' barriers were calculated to differ by 0.65 eV or more, the measured difference was typically a third of that, so a ranking of metals is the calculation's, and may not hold in real contacts. The 25 electron barriers that were calculated at 0.6 eV or less, with 1.5 eV or more for holes, were 0.5 eV too low on average. About a fifth of the library was added after this comparison: most of its magnets, ordered alloys and semimetals, every crystal of over 24 atoms, and those with Pr, Nd or a noble gas. Eleven electron barriers with those metals, seven of them Cr's, were then 0.77 eV off, or 0.43 without Cr on BN, which was 2.2 eV too low. Three more were stopped unfinished.", "properties": {"electron barrier": {"bar": "missed, with an error in a change of substrate of 0.63 eV, against a bar of 0.40 and 1.31 for predicting no change", "least_change_taken_as_resolved": "0.65 eV"}, "hole barrier": {"bar": "missed, with an error in a change of substrate of 0.80 eV, against a bar of 0.40 and 1.71 for predicting no change", "least_change_taken_as_resolved": "0.8 eV"}}, "failed": {"a barrier's change between two metals on one substrate": "an error of 0.44 eV, against a bar of 0.40 and 0.38 for predicting no change", "work of separation": "an error in a change of 1.04 J/m², against a bar of 0.45 and 0.54 for predicting no change"}}, "known_limit": "Against measurements of liquid metals on crystals with a gap, this method's works of separation did worse than predicting no change. They are those of ideal, clean faces, and can be many times the measured ones, above all on diamond, SiC and nitrides. Our DFT code often warns that a k-mesh, which is shifted off Γ, lacks the crystal's symmetry. For 107 bulk crystals with that warning, the HSE06 gaps were within 0.1 eV of VASP's. Its effect on the slabs is untested.", "warnings": ["Nothing tests how far the two crystals would react in time, or whether this interface could be grown. Other faces, endings or oxygen contents can give very different values."], "substrate": {"formula": "Sr2TiO4", "space_group": "I4/mmm", "lattice_lengths_A": [3.881, 3.881, 12.579], "face": "(001)", "cells_in_the_ending": 1, "outer_planes_before_relaxing": "SrO, TiO₂ at 2.0 Å", "on_the_relaxed_bare_face": "each element's outermost atom lies at a depth of 0.0 Å for O, 0.2 Å for Sr and 1.9 Å for Ti", "hse06_gap_eV": 3.53, "r2scan_rvv10_gap_without_spin_orbit_coupling_eV": 2.43, "spin_orbit_coupling_included": true, "bare_ionisation_energy_eV": 4.86, "bare_electron_affinity_eV": 1.32}, "film": {"formula": "NiTe2", "space_group": "P-3m1", "lattice_lengths_A": [3.849, 3.849, 5.288], "face": "(0001)", "cells_in_the_ending": 1, "outer_planes_before_relaxing": "Te, Ni at 1.3 Å, Te at 2.6 Å", "on_the_relaxed_bare_face": "each element's outermost atom lies at a depth of 0.0 Å for Te and 1.3 Å for Ni", "note": "The lattice lengths are the unstrained crystal's, and the bare levels the strained film's.", "bare_work_function_eV": 4.68}, "fit": "6 cells of NiTe₂(0001) on 5 of Sr₂TiO₄(001), with [11-20] along [010], in 75.3 Å² and 159 atoms; the film is strained by +0.8% and −3.0% in the plane and +1.7% along its normal", "values": {"electron_barrier_eV": 2.22, "hole_barrier_eV": 1.31, "work_of_separation_J_per_m2": 0.43, "shortest_distance_across_A": 3.08, "interface_dipole_eV": 1.14}, "standard_errors": {}, "definitions": {"electron_barrier_eV": "The substrate's conduction edge less the Fermi level.", "hole_barrier_eV": "The Fermi level less the substrate's valence edge.", "work_of_separation_J_per_m2": "The energy to part the interface into two relaxed slabs, with the film still strained.", "shortest_distance_across_A": "The shortest distance between an atom of the substrate and one of the film.", "interface_dipole_eV": "How far joining raises the film's levels against the substrate's, from where a common vacuum level puts them."}, "search": ["the learned potential PET-MAD, with D3's dispersion, relaxed 32 placings, and has a work of separation of 0.56 J/m² for this one", "Sr₂TiO₄ ends, before relaxing and in one cell of its face, in SrO, TiO₂ at 2.0 Å", "NiTe₂ ends, before relaxing and in one cell of its face, in Te, Ni at 1.3 Å, Te at 2.6 Å"], "other_endings": [], "bonding": "shortest distance across 3.08 Å (Te–O, the film's atom first); contacts within 1.17 times their covalent radii and 0.7 Å of both atoms' shortest: Te–Sr 8.0 per nm² at 3.41–3.82 Å", "structure": {"cell_A": [[3.881, 0.0, 0.0], [0.0, 19.407, 0.0], [0.0, 0.0, 48.0]], "symbols": "O Sr Ti O O Sr O O Sr Ti O O Sr O O Sr Ti O O Sr O O Sr Ti O O Sr O O Sr Ti O O Sr O O Sr Ti O O Sr O O Sr Ti O O Sr O O Sr Ti O O Sr O O Sr Ti O O Sr O O Sr Ti O O Sr O O Sr Ti O O Sr O O Sr Ti O O Sr O O Sr Ti O O Sr O O Sr Ti O O Sr O O Sr Ti O O Sr O Te Ni Te Te Ni Te Te Ni Te Te Ni Te Te Ni Te Te Ni Te Te Ni Te Te Ni Te Te Ni Te Te Ni Te Te Ni Te Te Ni Te Te Ni Te Te Ni Te Te Ni Te Te Ni Te Te Ni Te Te Ni Te", "substrate_atoms": 105, "positions_from_the_learned_potential_A": [[3.87, 19.41, 7.44], [1.95, 1.95, 7.61], [0.0, 0.0, 9.38], [1.94, 0.0, 9.4], [3.88, 1.94, 9.4], [1.94, 1.94, 11.24], [3.88, 0.0, 11.4], [1.94, 1.94, 13.71], [0.0, 0.0, 13.87], [1.94, 1.94, 15.7], [0.0, 1.94, 15.7], [1.94, 0.0, 15.7], [0.0, 0.0, 17.53], [1.94, 1.94, 17.69], [0.0, 0.02, 19.98], [1.94, 1.95, 20.18], [3.88, 19.4, 22.01], [1.94, 0.0, 21.98], [0.0, 1.94, 22.02], [1.94, 1.93, 23.87], [0.01, 3.89, 23.95], [3.87, 3.88, 7.44], [1.95, 5.83, 7.61], [0.0, 3.89, 9.38], [1.94, 3.88, 9.4], [3.88, 5.82, 9.4], [1.94, 5.82, 11.24], [3.88, 3.88, 11.4], [1.94, 5.82, 13.71], [0.0, 3.88, 13.87], [1.94, 5.82, 15.7], [0.0, 5.82, 15.7], [1.94, 3.88, 15.7], [0.0, 3.88, 17.53], [1.94, 5.82, 17.69], [0.01, 3.88, 20.0], [1.94, 5.81, 20.18], [3.88, 3.88, 22.05], [1.95, 3.88, 22.02], [0.0, 5.82, 22.02], [1.94, 5.82, 23.89], [0.01, 7.8, 23.92], [3.87, 7.76, 7.44], [1.95, 9.71, 7.61], [0.0, 7.77, 9.38], [1.94, 7.76, 9.4], [3.88, 9.7, 9.4], [1.94, 9.71, 11.24], [3.88, 7.76, 11.4], [1.94, 9.7, 13.71], [0.0, 7.76, 13.87], [1.94, 9.7, 15.7], [0.0, 9.7, 15.7], [1.94, 7.76, 15.7], [0.0, 7.76, 17.53], [1.94, 9.7, 17.69], [0.01, 7.74, 19.98], [1.94, 9.7, 20.17], [3.88, 7.75, 22.02], [1.95, 7.75, 21.99], [0.0, 9.7, 21.97], [1.93, 9.7, 23.79], [0.01, 11.64, 23.92], [3.87, 11.64, 7.44], [1.95, 13.59, 7.61], [0.0, 11.65, 9.38], [1.94, 11.65, 9.4], [3.88, 13.59, 9.4], [1.94, 13.59, 11.24], [3.88, 11.64, 11.4], [1.94, 13.58, 13.71], [0.0, 11.64, 13.87], [1.94, 13.58, 15.7], [0.0, 13.58, 15.7], [1.94, 11.64, 15.7], [0.0, 11.64, 17.53], [1.94, 13.58, 17.69], [0.01, 11.65, 19.97], [1.94, 13.59, 20.17], [3.88, 11.65, 22.02], [1.95, 11.64, 21.99], [0.0, 13.58, 22.0], [1.94, 13.57, 23.87], [0.01, 15.54, 23.92], [3.87, 15.52, 7.44], [1.95, 17.47, 7.61], [0.0, 15.53, 9.38], [1.94, 15.53, 9.4], [3.88, 17.47, 9.4], [1.94, 17.47, 11.24], [3.88, 15.53, 11.4], [1.94, 17.47, 13.71], [0.0, 15.53, 13.87], [1.94, 17.47, 15.7], [0.0, 17.47, 15.7], [1.94, 15.53, 15.7], [0.0, 15.53, 17.53], [1.94, 17.47, 17.69], [0.01, 15.51, 19.97], [1.94, 17.45, 20.17], [3.88, 15.51, 22.03], [1.95, 15.52, 21.99], [0.0, 17.46, 21.97], [1.94, 17.46, 23.8], [3.88, 19.38, 23.91], [1.93, 2.0, 40.56], [3.87, 3.05, 39.2], [3.87, 0.87, 37.9], [1.94, 1.89, 35.14], [3.88, 2.95, 33.81], [3.88, 0.77, 32.48], [1.94, 1.8, 29.77], [3.88, 2.84, 28.45], [3.88, 0.66, 27.12], [3.87, 18.17, 40.56], [1.93, 19.22, 39.2], [1.93, 17.04, 37.9], [3.88, 18.06, 35.14], [1.94, 19.12, 33.81], [1.94, 16.94, 32.48], [3.88, 17.96, 29.8], [1.94, 19.02, 28.48], [1.93, 16.84, 27.16], [1.93, 14.94, 40.56], [3.87, 15.99, 39.2], [3.87, 13.81, 37.9], [1.94, 14.83, 35.14], [3.88, 15.89, 33.81], [3.88, 13.71, 32.48], [1.93, 14.7, 29.77], [3.87, 15.77, 28.46], [3.87, 13.63, 27.07], [3.87, 11.71, 40.56], [1.93, 12.76, 39.2], [1.93, 10.57, 37.9], [3.88, 11.59, 35.14], [1.94, 12.65, 33.81], [1.94, 10.48, 32.48], [3.87, 11.49, 29.73], [1.93, 12.54, 28.4], [1.93, 10.35, 27.11], [1.93, 8.47, 40.56], [3.87, 9.52, 39.2], [3.87, 7.34, 37.9], [1.94, 8.36, 35.14], [3.88, 9.42, 33.81], [3.88, 7.24, 32.48], [1.93, 8.23, 29.72], [3.87, 9.28, 28.42], [3.87, 7.08, 27.06], [3.87, 5.24, 40.56], [1.93, 6.29, 39.2], [1.93, 4.1, 37.9], [3.88, 5.12, 35.14], [1.94, 6.18, 33.81], [1.94, 4.01, 32.48], [3.87, 5.04, 29.73], [1.93, 6.04, 28.39], [1.94, 3.82, 27.06]], "relaxed_positions_A": [[3.87, 19.41, 7.44], [1.95, 1.95, 7.61], [0.0, 0.0, 9.38], [1.94, 0.0, 9.4], [3.88, 1.94, 9.4], [1.94, 1.94, 11.24], [3.88, 0.0, 11.4], [1.94, 1.94, 13.71], [0.0, 0.0, 13.87], [1.94, 1.94, 15.7], [0.0, 1.94, 15.7], [1.94, 0.0, 15.7], [0.0, 0.0, 17.53], [1.94, 1.94, 17.69], [0.0, 0.01, 20.0], [1.94, 1.95, 20.15], [3.88, 19.41, 21.98], [1.94, 0.01, 21.99], [0.0, 1.94, 22.01], [1.94, 1.94, 23.81], [0.0, 3.89, 23.95], [3.87, 3.88, 7.44], [1.95, 5.83, 7.61], [0.0, 3.89, 9.38], [1.94, 3.88, 9.4], [3.88, 5.82, 9.4], [1.94, 5.82, 11.24], [3.88, 3.88, 11.4], [1.94, 5.82, 13.71], [0.0, 3.88, 13.87], [1.94, 5.82, 15.7], [0.0, 5.82, 15.7], [1.94, 3.88, 15.7], [0.0, 3.88, 17.53], [1.94, 5.82, 17.69], [0.0, 3.88, 20.0], [1.94, 5.8, 20.15], [3.88, 3.88, 22.02], [1.94, 3.88, 22.0], [0.0, 5.82, 22.0], [1.94, 5.82, 23.81], [0.0, 7.77, 23.96], [3.87, 7.76, 7.44], [1.95, 9.71, 7.61], [0.0, 7.77, 9.38], [1.94, 7.76, 9.4], [3.88, 9.7, 9.4], [1.94, 9.71, 11.24], [3.88, 7.76, 11.4], [1.94, 9.7, 13.71], [0.0, 7.76, 13.87], [1.94, 9.7, 15.7], [0.0, 9.7, 15.7], [1.94, 7.76, 15.7], [0.0, 7.76, 17.53], [1.94, 9.7, 17.69], [0.0, 7.75, 20.0], [1.94, 9.72, 20.15], [3.88, 7.76, 21.98], [1.94, 7.75, 22.0], [0.0, 9.69, 21.99], [1.94, 9.7, 23.77], [0.0, 11.64, 23.94], [3.87, 11.64, 7.44], [1.95, 13.59, 7.61], [0.0, 11.65, 9.38], [1.94, 11.65, 9.4], [3.88, 13.59, 9.4], [1.94, 13.59, 11.24], [3.88, 11.64, 11.4], [1.94, 13.58, 13.71], [0.0, 11.64, 13.87], [1.94, 13.58, 15.7], [0.0, 13.58, 15.7], [1.94, 11.64, 15.7], [0.0, 11.64, 17.53], [1.94, 13.58, 17.69], [0.0, 11.63, 19.99], [1.94, 13.59, 20.15], [3.88, 11.65, 22.01], [1.94, 11.64, 21.99], [0.0, 13.58, 21.99], [1.94, 13.58, 23.82], [0.0, 15.52, 23.93], [3.87, 15.52, 7.44], [1.95, 17.47, 7.61], [0.0, 15.53, 9.38], [1.94, 15.53, 9.4], [3.88, 17.47, 9.4], [1.94, 17.47, 11.24], [3.88, 15.53, 11.4], [1.94, 17.47, 13.71], [0.0, 15.53, 13.87], [1.94, 17.47, 15.7], [0.0, 17.47, 15.7], [1.94, 15.53, 15.7], [0.0, 15.53, 17.53], [1.94, 17.47, 17.69], [0.0, 15.53, 19.99], [1.94, 17.44, 20.15], [3.88, 15.52, 22.01], [1.94, 15.52, 21.99], [0.0, 17.47, 21.98], [1.94, 17.47, 23.78], [3.88, 19.39, 23.96], [1.93, 2.02, 40.45], [3.87, 3.07, 39.09], [3.86, 0.88, 37.79], [1.93, 1.91, 35.03], [3.87, 2.96, 33.7], [3.87, 0.79, 32.37], [1.93, 1.79, 29.65], [3.87, 2.84, 28.36], [3.87, 0.64, 27.02], [3.87, 18.19, 40.45], [1.92, 19.24, 39.09], [1.92, 17.06, 37.79], [3.88, 18.08, 35.03], [1.93, 19.14, 33.7], [1.93, 16.96, 32.37], [3.87, 17.98, 29.73], [1.93, 19.0, 28.38], [1.93, 16.78, 27.14], [1.93, 14.96, 40.45], [3.87, 16.01, 39.09], [3.86, 13.82, 37.79], [1.93, 14.84, 35.03], [3.87, 15.9, 33.7], [3.87, 13.73, 32.37], [1.93, 14.7, 29.79], [3.87, 15.77, 28.47], [3.87, 13.62, 27.11], [3.87, 11.72, 40.45], [1.92, 12.77, 39.09], [1.92, 10.59, 37.79], [3.88, 11.61, 35.03], [1.93, 12.67, 33.7], [1.93, 10.49, 32.37], [3.87, 11.47, 29.76], [1.93, 12.55, 28.44], [1.93, 10.38, 27.11], [1.93, 8.49, 40.45], [3.87, 9.54, 39.09], [3.86, 7.35, 37.79], [1.93, 8.37, 35.03], [3.87, 9.43, 33.7], [3.87, 7.26, 32.37], [1.93, 8.21, 29.66], [3.87, 9.3, 28.4], [3.87, 7.16, 26.98], [3.87, 5.25, 40.45], [1.92, 6.3, 39.09], [1.92, 4.12, 37.79], [3.88, 5.14, 35.03], [1.93, 6.2, 33.7], [1.93, 4.02, 32.37], [3.87, 5.03, 29.63], [1.93, 6.07, 28.32], [1.93, 3.85, 27.0]], "largest_force_eV_per_A": 0.064}, "run_times": ["structure search with the learned potential PET-MAD and D3 (159 atoms): 218 s on 16 vCPUs (AMD EPYC).", "r²SCAN+rVV10 potentials and edges of a bulk crystal in our DFT code (7 atoms): 4 s on 16 vCPUs (AMD EPYC).", "HSE06 band edges of a bulk crystal in our DFT code (7 atoms): 5 s on 16 vCPUs (AMD EPYC).", "r²SCAN+rVV10 relaxation of a slab in our DFT code, 3 runs (54 to 159 atoms): 76 to 1,253 s each on 16 vCPUs (Intel Xeon).", "r²SCAN+rVV10 single point of a slab in our DFT code, 3 runs (54 to 159 atoms): 108 to 844 s each on 16 vCPUs (Intel Xeon)."]}